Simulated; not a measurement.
{"film": "amorphous In–Ga–Zn oxide (In:Ga:Zn = 5:1:3)", "defect": "one F in place of an O", "series": "F atoms in place of O in amorphous In–Ga–Zn oxide (In:Ga:Zn = 5:1:3), from site to site", "method": "Plane-wave PAW DFT in our DFT code, at the one k-point (¼, ¼, ¼) and at the film's own fixed lattice. r²SCAN found the structures, with the middle of a smooth cutoff at 330 eV in the searches and then at 540 eV. HSE06, DD-PBE0 and HISS are single points at those structures, at 510 eV. DD-PBE0 has 1/ε∞ = 0.255 of exact exchange, by the film's calculated ε∞, and HISS is a double range-separated hybrid. An even number of electrons was relaxed without spin, and then tested for a lower magnetic state in r²SCAN, but not in the hybrids. \"HSE06, relaxed\" is no single point, but has each structure converged again in HSE06. At each charge DFT relaxed starting structures about the site. Where a first round of those gave a form of the wanted sort, with an even number of electrons, a learned potential proposed more. The lowest form of that sort was taken, which needn't be the lowest in the cell. Where hops were searched, it then settled, step by step, into any lower minimum that it reaches with its charge kept, either over less than 0.2 eV or, if that minimum is no hop away, by a way no higher than its lowest hop. The film wasn't annealed about it. At +1 it's the ion F⁻ at the chosen O's site, or within 2.5 Å of it. At −1, r²SCAN searched for a form that traps two further electrons on metals, of which one lies within 4.2 Å of that site or of the ion. Where there is none, or the level (+1/−1) lies over the conduction edge, it's a shallow donor as far as this search shows, and any such trap is at most metastable. Its starts had the ion at or beside its site, so that form and level are for an ion that has had no time to diffuse away. Parting into a neutral vacancy and a distant ion is often lower, and is estimated apart, where both were calculated. That adds the vacancy's formation energy to that of the added ion that is its cell's lowest in r²SCAN, with no interaction or barrier. Charge 0 wasn't searched, since all three traps of one electron that we tested gave it to the band in a larger cell. A hop moves the defect by over 1.5 Å, or changes which anions are bonded to each other. It keeps its charge all the way, and in r²SCAN has a barrier back of at least 0.15 eV. Ways on which the charge leaves for a band weren't aimed at, and don't count. A move of under 2.5 Å counts only if the ion both loses a metal and gains one. Changing places with an O was hardly searched. A hop may only cross the void that it's in, and leaving that can take several times as much, so the lowest doesn't show how mobile it is. Its hops were aimed at places between the film's atoms. Most leave its own site vacant, though an O may move in. Those by way of a second vacancy, which may be far lower, weren't searched. A hop's barrier is r²SCAN's highest saddle over the start, with no zero-point energy or correction for images. Where it has several, those within 0.1 eV of that one were tested too, and some lower ones, as where its prefactor is large. Its rate adds the waiting time over any of them that lengthens the wait by a quarter or more in some method. An untested one may still be the slowest. A rate is along that one way, and counts no time in any minimum but the start. A hop's end may fall further. A single hop may be undone, so these aren't the activation energies of diffusion. Climbing-image nudged elastic bands (NEBs) ran towards the likeliest neighbouring minima. A saddle was sought at each hump, and any that converged was relaxed down both sides, until saddles, or NEBs with no hump, joined the two ends, or a few rounds had run. The lowest hops found are given, with each sort of end in turn. Rates are from harmonic transition-state theory with quantum modes and no thermal expansion, times Skodje and Truhlar's tunnelling factor for a parabolic barrier. A prefactor is one saddle's rate divided by exp(−barrier/kT), so it includes the zero-point energy, which the barrier leaves out. Every method's rate has r²SCAN's prefactor, in which any other mode within 15 cm⁻¹ of zero counts as 15. The modes are the whole cell's, at the lower cutoff. Structures and charges are r²SCAN's. A way that was still unjoined after a few rounds of NEBs was dropped, unless those put it under every joined hop, in which case more were run. In, Ga and Zn count as bonded to O, F or N within 2.65, 2.35 and 2.5 Å, and to Cl within 0.35 more. Two anions are bonded within 2.1 Å, or 2.3 with Cl. A metal's count of O leaves out an added O₂. Its bond to O is broken or made if it passes that length by 0.15 Å on both sides.", "film's_making": "The film is modelled by 6 cubic, periodic and stoichiometric cells of 168 atoms, with no surface and no hydrogen of their own. A learned potential cooled each from a melt, at 10 K/ps from 1,900 to 700 K, at no pressure. 2 more of this film's cells were dropped for beginning to crystallise. r²SCAN relaxed the cells to zero pressure, though a cube keeps a shear stress of about 1 GPa, and aged them: it put a vacancy (neutral, and +2) or a proton at each O, or a hydride beside each metal atom, relaxed, undid that and relaxed again, and kept any form that was over 0.04 eV lower with no O–O or metal–metal bond. A wider search can still find lower ones. A sputtered or ALD film isn't made so, and its structure may differ.", "known_errors": "At 14 sites of seven such defects in two compositions, r²SCAN's search was repeated with about twice the starts and paths. Two, of F and Cl in an O's place, found lower starts and hadn't ended. Of the others' 14 lowest barriers, eight stayed within 0.05 eV, and six fell, by 3 to 23%, so a lower hop is often missed. Converged again in cells four times as large, in r²SCAN at the lower cutoff, 13 barriers moved by 0.06 eV (root mean square; 4% of their mean), and one of them by about 20%. Another, which moves 26 atoms, didn't converge there. At the same structures, 94 r²SCAN barriers, none of them O₂'s, differed in VASP by 0.05 eV (root mean square; 4% of their mean), and the oxide ion's by 9%. Against the RPA at the same structures, 131 barriers of F, Cl, N₂ and the oxide ion differed by 8% in r²SCAN, 4% in HSE06, 5% in DD-PBE0 and 14% in HISS (root mean squares, over their mean of 1.3 eV). These defects' prefactors weren't tested, and nor was the harmonic approximation.", "lab_check": "We know of no measured barrier or rate that is surely this defect's, so these values are unchecked.", "cell": {"atoms": "In40 Ga8 Zn24 O96", "side_Å": 12.96, "film's_density_g/cm³": 6.31}, "site": "cell 3, site 114 (In3Zn), an O that was chosen at random, apart from its cell's others", "charges": [{"charge": "+1", "start": {"it_is": "a fluoride ion", "its_anions": [{"atom": "F", "its_metals_(and_how_many_O_each_has)": "In at 2.14 Å (5 O), In at 2.15 Å (4 O), Zn at 2.47 Å (4 O)", "Bader_charge_e": -0.79}]}, "search": "18 relaxations at neighbouring places, 15 NEBs and 15 saddles, some of which may be the same", "hops": [{"hop": "F moves to another place", "its_move_Å": 4.89, "its_metals": {"kept": "none", "lost": "In2Zn", "gained": "In2"}, "from_its_site_at_the_start_and_the_end_Å": [0.5, 4.7], "an_O_ends_within_1_Å_of_where_it_was": false, "saddles_on_the_way": 1, "film's_change": {"furthest_move": "F by 4.89 Å", "move_over_0.5_Å": "1 F, 3 O, 1 Zn and 1 Ga", "bonds_broken": "1 In–O, 1 Ga–O and 2 Zn–O", "bonds_made": "2 In–O, 1 Ga–O and 2 Zn–O"}, "saddle": {"its_unstable_mode_moves_most": "F", "its_anions": [{"atom": "F", "its_metals_(and_how_many_O_each_has)": "In at 2.23 Å (5 O), In at 2.28 Å (5 O), Zn at 2.37 Å (4 O), In at 2.40 Å (6 O)", "Bader_charge_e": -0.82}], "atoms_within_3.5_Å_of_the_moving_F_xyz": "F 0.00 0.00 0.00; In -1.64 -1.51 0.13; In -0.76 1.36 -1.66; Zn 1.70 -1.64 0.03; In 1.47 1.42 1.25; O -2.42 0.24 -0.72; O 0.23 2.53 -0.24; O 1.89 -0.67 1.71; O -0.02 -2.60 0.86; O 2.07 -0.82 -1.62; O -0.62 -2.29 -1.93; O 0.21 1.55 2.88; In -1.74 0.89 2.70; O 2.86 1.83 -0.37; O -2.45 -1.17 2.14; O -1.02 -0.06 -3.33", "imaginary_wavenumber_cm⁻¹": 58}, "end": {"it_is": "a fluoride ion", "its_anions": [{"atom": "F", "its_metals_(and_how_many_O_each_has)": "In at 2.11 Å (5 O), In at 2.19 Å (5 O)", "Bader_charge_e": -0.8}]}, "end_over_the_start_eV": {"r²SCAN": 1.19, "HSE06": 1.36, "DD-PBE0": 1.37, "HISS": 1.53, "HSE06, relaxed": 1.38}, "barrier_eV": {"r²SCAN": 1.53, "HSE06": 1.73, "DD-PBE0": 1.74, "HISS": 1.94, "HSE06, relaxed": 1.72}, "barrier's_range_across_methods": {"eV": 0.41, "percent_of_their_mean": 24}, "zero-point_change_eV": -0.07, "rates": {"100 °C": {"prefactor_THz": 32.0, "log10_of_the_rate_per_second": {"r²SCAN": -7.1, "HSE06": -9.9, "DD-PBE0": -9.9, "HISS": -12.7, "HSE06, relaxed": -9.8}, "range_in_decades": 5.6}, "250 °C": {"prefactor_THz": 26.0, "log10_of_the_rate_per_second": {"r²SCAN": -1.3, "HSE06": -3.3, "DD-PBE0": -3.3, "HISS": -5.3, "HSE06, relaxed": -3.2}, "range_in_decades": 4.0}, "400 °C": {"prefactor_THz": 23.0, "log10_of_the_rate_per_second": {"r²SCAN": 1.9, "HSE06": 0.4, "DD-PBE0": 0.4, "HISS": -1.2, "HSE06, relaxed": 0.5}, "range_in_decades": 3.1}}}], "barriers_of_the_other_hops_that_were_found,_in_r²SCAN_at_the_lower_cutoff_eV": [1.73, 1.99, 3.28]}], "note_on_the_runs": "A run of rough relaxations has up to four, with the time of all and the steps of the longest.", "run_times": ["rough r²SCAN relaxations of a search, in our DFT code, 5 runs (168 atoms): 257 to 4,286 s each on 4 vCPUs (AMD EPYC, Intel Xeon).", "rough r²SCAN bands, with their saddles and descents, in our DFT code, 15 runs (168 atoms): 206 to 6,345 s each on 4 vCPUs (AMD EPYC, Intel Xeon).", "r²SCAN saddle search and single point, in our DFT code (168 atoms): 651 s on 8 vCPUs (Intel Xeon).", "single points in HSE06, DD-PBE0, HISS, with the search for lower states, in our DFT code, 2 runs (168 atoms): 43 to 49 s each on one H100.", "HSE06 saddle search and single point, in our DFT code (168 atoms): 39 s on one H100.", "r²SCAN relaxation and single point, in our DFT code (168 atoms): 406 s on 8 vCPUs (Intel Xeon).", "HSE06 relaxation and single point, in our DFT code (168 atoms): 24 s on one H100.", "the whole cell's rough r²SCAN force constants, by finite differences, in our DFT code, 2 runs (168 atoms): 206 to 241 s each on one H100."]}